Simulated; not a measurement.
{"series": "Single impacts of Ne at 25 eV on bare faces of the class: metal, along the normal, aimed at a point 0.1 Å from the highest atom of the first element in the host's formula", "what_changes": "the material or face, and with it the cell", "about": "These values are gathered from the members' own records, and the series may have further members that aren't given here. A pair of members is compared in the methods that have both. The methods disagree on it if two put it in opposite orders, each by more than any stated margin, and it's otherwise too close to tell if one is within that margin. Signs are counted likewise. A percentage is null where the mean size is within the margin. Agreement between methods doesn't show that they're right.", "quantities": [{"quantity": "the share of its energy that the projectile takes away, in %", "methods_and_checks": ["Each value is from one trajectory of a neutral atom into a slab at rest, by Born–Oppenheimer dynamics in VASP in the functional that is named. In r²SCAN this method passed our check against measured scattering and trapping of noble gases on Pt and W, which doesn't test damage or sputtering. The periodic cells are small, which can change what leaves and the damage. Such cells were tested against much larger ones with Ar, on a learned potential. Where either cell lost an atom off its top, both lost as many in about 70%. The counts of broken bonds differed by 28% of their mean. Bonds are judged by distance."], "members": [{"member": "bare Cu(111)", "note": "In r²SCAN: The Ne is reflected, and keeps 8.31 eV (33.2% of its energy). Nothing else leaves within 533 fs. No bond is left broken or new. Its own record lists a doubt.", "r²SCAN": 33.2}, {"member": "bare Mo(110)", "note": "In r²SCAN: The Ne is reflected, and keeps 12.19 eV (48.8% of its energy). Nothing else leaves within 297 fs. No bond is left broken or new.", "r²SCAN": 48.8}, {"member": "bare W(110)", "note": "In r²SCAN: The Ne is reflected, and keeps 17.33 eV (69.3% of its energy). Nothing else leaves within 153 fs. No bond is left broken or new.", "r²SCAN": 69.3}]}, {"quantity": "the projectile's greatest depth beneath the host's highest atom, in Å", "methods_and_checks": ["Each value is from one trajectory of a neutral atom into a slab at rest, by Born–Oppenheimer dynamics in VASP in the functional that is named. In r²SCAN this method passed our check against measured scattering and trapping of noble gases on Pt and W, which doesn't test damage or sputtering."], "members": [{"member": "bare Cu(111)", "note": "Its own record lists a doubt.", "r²SCAN": -1.03}, {"member": "bare Mo(110)", "r²SCAN": -1.24}, {"member": "bare W(110)", "r²SCAN": -1.27}]}, {"quantity": "the greatest kinetic energy of any of the slab's atoms, in eV", "methods_and_checks": ["Each value is from one trajectory of a neutral atom into a slab at rest, by Born–Oppenheimer dynamics in VASP in the functional that is named. In r²SCAN this method passed our check against measured scattering and trapping of noble gases on Pt and W, which doesn't test damage or sputtering."], "members": [{"member": "bare Cu(111)", "note": "Its own record lists a doubt.", "r²SCAN": 15.44}, {"member": "bare Mo(110)", "r²SCAN": 12.03}, {"member": "bare W(110)", "r²SCAN": 7.43}]}, {"quantity": "the potential energy at the step with the greatest force on the projectile, in eV", "methods_and_checks": ["Single points in VASP on structures from one r²SCAN trajectory for each member, counted from the slab at rest and the projectile far away. All the methods share those structures, and what an impact leaves is partly chance, so their agreement doesn't make a jump between members a trend. No such energy has been checked against a measurement."], "members": [{"member": "bare Cu(111)", "note": "Its own record lists a doubt.", "r²SCAN": 19.23, "r²SCAN+rVV10": 19.11, "PBEsol": 18.68, "RPBE": 20.14}, {"member": "bare Mo(110)", "r²SCAN": 21.02, "r²SCAN+rVV10": 20.9, "PBEsol": 20.27, "RPBE": 21.46}, {"member": "bare W(110)", "r²SCAN": 22.86, "r²SCAN+rVV10": 22.62, "PBEsol": 22.15, "RPBE": 23.43}], "agreement": {"margin": 0.2, "all methods": {"on_each_member's_sign": {"agree": 3, "disagree": 0}, "on_each_pair's_order": {"agree": 3, "disagree": 0}}, "r²SCAN+rVV10 against r²SCAN": {"on_each_member's_sign": {"agree": 3, "disagree": 0}, "on_each_pair's_order": {"agree": 3, "disagree": 0}, "mean_difference": -0.16, "mean_absolute_difference_as_percent_of_the_mean_size": 0.8, "mean_absolute_difference_in_changes_between_members_as_percent_of_their_mean_size": 3.3}, "PBEsol against r²SCAN": {"on_each_member's_sign": {"agree": 3, "disagree": 0}, "on_each_pair's_order": {"agree": 3, "disagree": 0}, "mean_difference": -0.67, "mean_absolute_difference_as_percent_of_the_mean_size": 3.2, "mean_absolute_difference_in_changes_between_members_as_percent_of_their_mean_size": 5.5}, "RPBE against r²SCAN": {"on_each_member's_sign": {"agree": 3, "disagree": 0}, "on_each_pair's_order": {"agree": 3, "disagree": 0}, "mean_difference": 0.64, "mean_absolute_difference_as_percent_of_the_mean_size": 3.0, "mean_absolute_difference_in_changes_between_members_as_percent_of_their_mean_size": 12.9}}}]}